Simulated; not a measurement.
{"formula": "ZrAs2O7", "space_group": "Pnnm", "property": "band gap", "method": {"name": "HSE06, without phonons or spin–orbit coupling, but for the values that name the coupling", "program": "dft", "known_error": "In our tests on crystals other than halides to which it gave 4 to 6 eV, HSE06 missed 14 measured band gaps by 0.4 eV on average, nearly always too narrow, and 28 edges of absorption by as much, either way."}, "values": {"band_gap_eV": 5.58, "gap_type": "direct", "valence_top_at": "Γ", "conduction_bottom_at": "Γ", "least_direct_gap_eV": 5.58, "band_gap_with_spin_orbit_eV": 5.58}, "structure": {"cell": {"a": 7.122, "b": 8.847, "c": 5.67}, "sites": [["Zr", "2a", 0, 0, 0], ["As", "4g", 0.1967, 0.3882, 0], ["O", "2c", 0, 0.5, 0], ["O", "4g", 0.1238, 0.2108, 0], ["O", "8h", 0.1868, 0.9297, 0.2563]], "relaxed_in": "r²SCAN", "starting_structure": "a guess, made by putting other elements into another crystal's structure, and relaxing or resizing it with learned potentials"}, "ground_state": {"method": "r²SCAN", "program": "dft", "energy_above_hull_meV_per_atom": 42, "band_gap_eV": 4.32, "magnetic_order": "none"}, "notes_on_the_results": {"notes": ["Spin–orbit coupling doesn't change the gap in r²SCAN on this structure, and so is taken not to change HSE06's.", "The remaining notes are on the crystal's structure and ground state.", "The crystal lies 42 meV per atom above another structure of this formula, one built by analogy with a form of TiAs₂O₇, in space group P2_1/c."]}, "run_times": {"this_property": ["HSE06 single point (20 atoms, 16 k-points): 16 s on 16 vCPUs (AMD EPYC).", "r²SCAN+SOC single point with band energies (20 atoms, 24 k-points, with a search for the band edges over many further k-points): 14 s on 16 vCPUs (AMD EPYC).", "Together these used 8.0 vCPU-minutes.", "Of these, the runs added for a study of the band edges with spin–orbit coupling (methods run: r²SCAN+SOC) used 3.7 vCPU-minutes.", "A calculation may also rest on runs that weren't added for it."]}}